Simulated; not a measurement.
{"series": "Reactions of MoH2(EtCp)2 in the gas: exchange at Mo–H", "what_changes": "the other molecule", "about": "These values are gathered from the members' own records, and the series may have further members that aren't given here. A pair of members is compared in the methods that have both. The methods disagree on it if two put it in opposite orders, each by more than any stated margin, and it's otherwise too close to tell if one is within that margin. Signs are counted likewise. A percentage is null where the mean size is within the margin. Agreement between methods doesn't show that they're right.", "quantities": [{"quantity": "the reaction's enthalpy at 298 K, in kJ/mol", "methods_and_checks": ["Single points in def2-TZVPD in PySCF, on ωB97X-D3(BJ) structures (or in a few cases ωB97X-V's) that the learned potential OrbMol-v2 proposed, with harmonic thermal terms. Each is one reaction of free molecules in the gas, which was listed by rule, and the pair may react faster in another way. Against measurements on small molecules, ωB97M-V missed three of our five marks. Its reaction enthalpies are off by 7 kJ/mol on average (8%) in 27 cases with no transition metal, which passed, and by 20 (24%) in 14 with one, which missed. Its 16 rates of abstraction are off threefold on average, which passed. Its 12 other rates are off twentyfold, and their changes between like cases by 106%, which missed. The worst are its only two of transition metals: Ti(NMe2)4 with NH3 is ten million times too slow, for no known reason, and Fe(CO)4 with H2, which changes spin, 20,000 times too fast. Its 20 activation energies are off by 7 kJ/mol (42%), which missed. In that order CCSD(T), which lacks that Ti case, is off by 6%, 16%, elevenfold, eightfold and 21%. Four more cases have no calculated rate. Nearly all the rates are of silanes and germanes, and none is of Mo, W, Ru, Rh or Ir, nor of an exchange between centres, a silylation, an addition to an oxo or a transfer of O."], "members": [{"member": "MoH2(EtCp)2 + Al(CH3)3 → MoH(EtCp)2(CH3) + AlH(CH3)2 (EtCp is ethylcyclopentadienyl, C7H9)", "ωB97M-V": 82.4, "PW6B95-D3(BJ)": 78.3, "PBE0-D3(BJ)": 85.4, "r²SCAN-D4": 84.8}, {"member": "MoH2(EtCp)2 + AlCl3 → MoH(EtCp)2Cl + AlHCl2 (EtCp is ethylcyclopentadienyl, C7H9)", "note": "Its own record has doubts.", "ωB97M-V": 78.3, "PW6B95-D3(BJ)": 73.0, "PBE0-D3(BJ)": 79.3, "r²SCAN-D4": 81.7}, {"member": "MoH2(EtCp)2 + CH3OH → MoH(CH3O)(EtCp)2 + H2 (EtCp is ethylcyclopentadienyl, C7H9)", "ωB97M-V": 7.7, "PW6B95-D3(BJ)": 2.4, "PBE0-D3(BJ)": 15.8, "r²SCAN-D4": -8.6}, {"member": "MoH2(EtCp)2 + HCOOH → MoH(EtCp)2(HCOO) + H2 (EtCp is ethylcyclopentadienyl, C7H9)", "ωB97M-V": -25.3, "PW6B95-D3(BJ)": -29.4, "PBE0-D3(BJ)": -14.7, "r²SCAN-D4": -35.0}, {"member": "MoH2(EtCp)2 + HCl → MoH(EtCp)2Cl + H2 (EtCp is ethylcyclopentadienyl, C7H9)", "ωB97M-V": -53.8, "PW6B95-D3(BJ)": -61.5, "PBE0-D3(BJ)": -51.8, "r²SCAN-D4": -59.5}, {"member": "MoH2(EtCp)2 + HI → MoH(EtCp)2I + H2 (EtCp is ethylcyclopentadienyl, C7H9)", "ωB97M-V": -80.4, "PW6B95-D3(BJ)": -91.7, "PBE0-D3(BJ)": -83.6, "r²SCAN-D4": -79.4}, {"member": "MoH2(EtCp)2 + N2H4 → MoH(NH2NH)(EtCp)2 + H2 (EtCp is ethylcyclopentadienyl, C7H9)", "ωB97M-V": 45.4, "PW6B95-D3(BJ)": 37.7, "PBE0-D3(BJ)": 46.8, "r²SCAN-D4": 27.8}, {"member": "MoH2(EtCp)2 + Si2H6 → MoH(EtCp)2(SiH3) + SiH4 (EtCp is ethylcyclopentadienyl, C7H9)", "ωB97M-V": -49.6, "PW6B95-D3(BJ)": -51.1, "PBE0-D3(BJ)": -41.0, "r²SCAN-D4": -32.8}, {"member": "MoH2(EtCp)2 + SiH2Cl2 → MoH(EtCp)2Cl + SiH3Cl (EtCp is ethylcyclopentadienyl, C7H9)", "ωB97M-V": 28.5, "PW6B95-D3(BJ)": 22.2, "PBE0-D3(BJ)": 29.1, "r²SCAN-D4": 28.2}, {"member": "MoH2(EtCp)2 + SiH3N(CH3)2 → MoH(N(CH3)2)(EtCp)2 + SiH4 (EtCp is ethylcyclopentadienyl, C7H9)", "note": "Its own record has doubts.", "ωB97M-V": 78.6, "PW6B95-D3(BJ)": 71.2, "PBE0-D3(BJ)": 79.4, "r²SCAN-D4": 69.6}, {"member": "MoH2(EtCp)2 + SiH4 → MoH(EtCp)2(SiH3) + H2 (EtCp is ethylcyclopentadienyl, C7H9)", "ωB97M-V": -31.2, "PW6B95-D3(BJ)": -40.3, "PBE0-D3(BJ)": -36.3, "r²SCAN-D4": -26.2}, {"member": "MoH2(EtCp)2 + Zn(C2H5)2 → MoH(C2H5)(EtCp)2 + ZnH(C2H5) (EtCp is ethylcyclopentadienyl, C7H9)", "ωB97M-V": 44.9, "PW6B95-D3(BJ)": 43.4, "PBE0-D3(BJ)": 51.1, "r²SCAN-D4": 49.0}], "agreement": {"margin": 4.0, "all methods": {"on_each_member's_sign": {"agree": 11, "disagree": 1}, "on_each_pair's_order": {"agree": 59, "disagree": 1, "too_close_to_tell": 6}}, "PW6B95-D3(BJ) against ωB97M-V": {"on_each_member's_sign": {"agree": 11, "disagree": 0, "too_close_to_tell": 1}, "on_each_pair's_order": {"agree": 63, "disagree": 0, "too_close_to_tell": 3}, "mean_difference": -5.94, "mean_absolute_difference_as_percent_of_the_mean_size": 11.8, "mean_absolute_difference_in_changes_between_members_as_percent_of_their_mean_size": 5.0}, "PBE0-D3(BJ) against ωB97M-V": {"on_each_member's_sign": {"agree": 12, "disagree": 0}, "on_each_pair's_order": {"agree": 63, "disagree": 0, "too_close_to_tell": 3}, "mean_difference": 2.83, "mean_absolute_difference_as_percent_of_the_mean_size": 8.3, "mean_absolute_difference_in_changes_between_members_as_percent_of_their_mean_size": 8.1}, "r²SCAN-D4 against ωB97M-V": {"on_each_member's_sign": {"agree": 11, "disagree": 1}, "on_each_pair's_order": {"agree": 59, "disagree": 1, "too_close_to_tell": 6}, "mean_difference": -2.16, "mean_absolute_difference_as_percent_of_the_mean_size": 15.1, "mean_absolute_difference_in_changes_between_members_as_percent_of_their_mean_size": 16.8}}}, {"quantity": "the enthalpy of the fastest path's highest saddle over the free reactants at 298 K, in kJ/mol", "methods_and_checks": ["Single points in def2-TZVPD in PySCF, on ωB97X-D3(BJ) structures (or in a few cases ωB97X-V's) that the learned potential OrbMol-v2 proposed, with harmonic thermal terms. Each is one reaction of free molecules in the gas, which was listed by rule, and the pair may react faster in another way. Against measurements on small molecules, ωB97M-V missed three of our five marks. Its reaction enthalpies are off by 7 kJ/mol on average (8%) in 27 cases with no transition metal, which passed, and by 20 (24%) in 14 with one, which missed. Its 16 rates of abstraction are off threefold on average, which passed. Its 12 other rates are off twentyfold, and their changes between like cases by 106%, which missed. The worst are its only two of transition metals: Ti(NMe2)4 with NH3 is ten million times too slow, for no known reason, and Fe(CO)4 with H2, which changes spin, 20,000 times too fast. Its 20 activation energies are off by 7 kJ/mol (42%), which missed. In that order CCSD(T), which lacks that Ti case, is off by 6%, 16%, elevenfold, eightfold and 21%. Four more cases have no calculated rate. Nearly all the rates are of silanes and germanes, and none is of Mo, W, Ru, Rh or Ir, nor of an exchange between centres, a silylation, an addition to an oxo or a transfer of O."], "members": [{"member": "MoH2(EtCp)2 + Al(CH3)3 → MoH(EtCp)2(CH3) + AlH(CH3)2 (EtCp is ethylcyclopentadienyl, C7H9)", "ωB97M-V": 141.2, "PW6B95-D3(BJ)": 125.3, "PBE0-D3(BJ)": 137.3, "r²SCAN-D4": 135.5}, {"member": "MoH2(EtCp)2 + AlCl3 → MoH(EtCp)2Cl + AlHCl2 (EtCp is ethylcyclopentadienyl, C7H9)", "note": "Its own record has doubts.", "ωB97M-V": 13.3, "PW6B95-D3(BJ)": 2.4, "PBE0-D3(BJ)": 9.8, "r²SCAN-D4": 15.1}, {"member": "MoH2(EtCp)2 + CH3OH → MoH(CH3O)(EtCp)2 + H2 (EtCp is ethylcyclopentadienyl, C7H9)", "ωB97M-V": 222.4, "PW6B95-D3(BJ)": 211.6, "PBE0-D3(BJ)": 213.8, "r²SCAN-D4": 194.5}, {"member": "MoH2(EtCp)2 + HCOOH → MoH(EtCp)2(HCOO) + H2 (EtCp is ethylcyclopentadienyl, C7H9)", "ωB97M-V": 131.8, "PW6B95-D3(BJ)": 122.1, "PBE0-D3(BJ)": 134.7, "r²SCAN-D4": 120.3}, {"member": "MoH2(EtCp)2 + HCl → MoH(EtCp)2Cl + H2 (EtCp is ethylcyclopentadienyl, C7H9)", "ωB97M-V": 103.5, "PW6B95-D3(BJ)": 92.9, "PBE0-D3(BJ)": 102.7, "r²SCAN-D4": 95.5}, {"member": "MoH2(EtCp)2 + HI → MoH(EtCp)2I + H2 (EtCp is ethylcyclopentadienyl, C7H9)", "ωB97M-V": 70.5, "PW6B95-D3(BJ)": 56.3, "PBE0-D3(BJ)": 64.0, "r²SCAN-D4": 63.8}, {"member": "MoH2(EtCp)2 + N2H4 → MoH(NH2NH)(EtCp)2 + H2 (EtCp is ethylcyclopentadienyl, C7H9)", "ωB97M-V": 243.8, "PW6B95-D3(BJ)": 236.9, "PBE0-D3(BJ)": 234.7, "r²SCAN-D4": 222.7}, {"member": "MoH2(EtCp)2 + SiH2Cl2 → MoH(EtCp)2Cl + SiH3Cl (EtCp is ethylcyclopentadienyl, C7H9)", "ωB97M-V": 115.8, "PW6B95-D3(BJ)": 103.2, "PBE0-D3(BJ)": 110.3, "r²SCAN-D4": 114.1}, {"member": "MoH2(EtCp)2 + SiH3N(CH3)2 → MoH(N(CH3)2)(EtCp)2 + SiH4 (EtCp is ethylcyclopentadienyl, C7H9)", "note": "Its own record has doubts.", "ωB97M-V": 213.8, "PW6B95-D3(BJ)": 198.5, "PBE0-D3(BJ)": 205.5, "r²SCAN-D4": 197.7}, {"member": "MoH2(EtCp)2 + SiH4 → MoH(EtCp)2(SiH3) + H2 (EtCp is ethylcyclopentadienyl, C7H9)", "ωB97M-V": 201.0, "PW6B95-D3(BJ)": 177.6, "PBE0-D3(BJ)": 171.5, "r²SCAN-D4": 178.1}, {"member": "MoH2(EtCp)2 + Zn(C2H5)2 → MoH(C2H5)(EtCp)2 + ZnH(C2H5) (EtCp is ethylcyclopentadienyl, C7H9)", "ωB97M-V": 186.8, "PW6B95-D3(BJ)": 173.8, "PBE0-D3(BJ)": 180.0, "r²SCAN-D4": 164.0}], "agreement": {"margin": 4.0, "all methods": {"on_each_member's_sign": {"agree": 10, "disagree": 0, "too_close_to_tell": 1}, "on_each_pair's_order": {"agree": 52, "disagree": 1, "too_close_to_tell": 2}}, "PW6B95-D3(BJ) against ωB97M-V": {"on_each_member's_sign": {"agree": 10, "disagree": 0, "too_close_to_tell": 1}, "on_each_pair's_order": {"agree": 53, "disagree": 0, "too_close_to_tell": 2}, "mean_difference": -13.0, "mean_absolute_difference_as_percent_of_the_mean_size": 8.7, "mean_absolute_difference_in_changes_between_members_as_percent_of_their_mean_size": 5.6}, "PBE0-D3(BJ) against ωB97M-V": {"on_each_member's_sign": {"agree": 11, "disagree": 0}, "on_each_pair's_order": {"agree": 53, "disagree": 1, "too_close_to_tell": 1}, "mean_difference": -7.24, "mean_absolute_difference_as_percent_of_the_mean_size": 5.2, "mean_absolute_difference_in_changes_between_members_as_percent_of_their_mean_size": 9.5}, "r²SCAN-D4 against ωB97M-V": {"on_each_member's_sign": {"agree": 11, "disagree": 0}, "on_each_pair's_order": {"agree": 54, "disagree": 0, "too_close_to_tell": 1}, "mean_difference": -13.0, "mean_absolute_difference_as_percent_of_the_mean_size": 8.9, "mean_absolute_difference_in_changes_between_members_as_percent_of_their_mean_size": 13.9}}}]}